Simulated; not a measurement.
{"property": "cleavage with guests", "host": "Ru", "host_structure": "hcp", "plane": "(0 0 0 1)", "guest": "Mg on Ru sites", "coverage": "3.95 per nm², which is 1 in 4 of the plane's own cells", "series": ["The cleavage of hcp Ru on (0 0 0 1), with guests on Ru sites, 1 in 4 cells", "The cleavage of hcp Ru on (0 0 0 1), with Mg on Ru sites"], "definition": "The guests lie in an ordered sheet at the cut. The work of separation is the energy to part the crystal at a cut, per unit area, and so is the sum of the two new faces' energies. The rigid one moves the two sides apart with no atom relaxed, and the traction is its slope with the opening. The relaxed work's change for each guest is the guest's energy on the new face less that in the crystal, which is the segregation energy in Rice and Wang's theory of embrittlement. A negative one weakens the crystal. The number of guests is fixed, as in a fast fracture, and every cell is neutral. The relaxed work takes them from their lowest form in the crystal to their lowest on a face, and the rigid one parts the crystal as it has relaxed around them. The rigid values are those of one cut. The cut one layer further along, or one that leaves the guests on the other half, can be weaker. Other defects of the same atoms in the crystal, such as an interstitial guest beside a vacancy, weren't searched, and may be lower. The z axis is the plane's normal, so a slab's upper face is (0 0 0 1).", "method": "r²SCAN in VASP 6.6.1 (a patched build), on 32 sites that are 17.0 Å thick, in a cell of 5.41 × 5.41 Å at 60°, with about 12.5 Å of vacuum once they're apart. The learned potential PET-MAD ranked the plane's cuts, of which r²SCAN's lowest was taken, and searched the clean faces for a reconstruction in this cell. It then relaxed the guest from the faces' outermost Ru sites, and from each sort of Ru site in the crystal, in 22 relaxations. r²SCAN relaxed the lowest forms, and every value and structure here is DFT's. In the crystal the plane's lattice and the cell's lean were held, and its height relaxed on the coarser mesh, so the traction at no opening isn't quite zero. The guest was given no moment of its own in its relaxations. In the guest's relaxations, the host's own atoms were given moments only on a face whose clean form has some. Proposed forms in which a layer peels off, or a whole dense plane of a clean face slides onto other sites, were left out, since in a metastable crystal they begin another phase. The slab's middle, with 8 of its atoms, was held as in the crystal. The rest was relaxed on 25 k-points, and the energy is on 75 k-points, with Methfessel–Paxton smearing of 0.16 eV and, where its faces differ, a dipole correction. A relaxation had that only if the slab has a gap and its two vacuum levels differ by over 1 eV. The closed cell has the same points in the plane, and its cut was opened by lengthening its third vector, with fewer points along that as it opens, which can move the curve's tail by up to 3% of the work. All values are from plane waves to 600 eV and the PAW datasets Ru_sv_GW and Mg. Stresses were corrected for the basis's Pulay stress. Moments, parallel on each face, were tried on any d elements among the atoms that lose bonds. A magnetic state is given if it's over 4 meV lower, so where moments are just setting in, a traction can be too high by a few per cent of the peak. PBEsol, RPBE and r²SCAN+rVV10 repeated the key energies, and the traction at r²SCAN's peak, as single points on its structures, strained to their own lattices, but for r²SCAN+rVV10, which is on r²SCAN's. The other functionals had the starting moments of r²SCAN's magnetic states, and tried no others. Bader's charges are from critic2. Neighbours are listed out to 3.22 Å, or to 1.22 times the nearest one's distance if that is more, and gaps are those on the k-mesh. There is no spin–orbit coupling, zero-point motion or temperature.", "known_errors": "On the cases calculated so far, the main method missed its check against published measurements, most of them taken from abstracts or at second hand: against solutes' measured enthalpies of segregation to elements' surfaces, the sign was right in 63 of 69. The size was off by 85% (0.33 eV) at the median of 30, and typically 1.7 times the measured one, and the order was right in 87% of the pairs whose measurements differ by over 30%. In a few tests, a finer k-mesh, a thicker slab or single points in a second code, our DFT code, moved a guest's change in the relaxed work by about 0.01 eV, or under 1% of its cell's work. A harder search of 9 random cases moved none by over 0.01 eV. Those forms are included, but a face, or a guest on a site, may have a lower one too. The changes in the rigid work and the traction depend far more on the guest's form, and on how it lies to the cut: with N in AlN, two equally low forms give the first as 0.0 and −1.0 eV. ", "change_in_the_relaxed_work_eV_per_guest": {"r2SCAN": -1.5, "PBEsol": -1.66, "RPBE": -1.38, "r2SCAN+rVV10": -1.62}, "agreement_on_that_change": "The methods agree on the sign. They span 0.28 eV, or 18% of their mean size.", "change_in_the_relaxed_work_percent": {"r2SCAN": -16.6, "PBEsol": -17.3, "RPBE": -17.6, "r2SCAN+rVV10": -15.7}, "change_in_the_rigid_work_eV_per_guest": {"r2SCAN": -1.17, "PBEsol": -1.27, "RPBE": -1.08, "r2SCAN+rVV10": -1.3}, "change_in_the_peak_traction_percent": {"r2SCAN": -13.2, "PBEsol": -13.6, "RPBE": -14.0, "r2SCAN+rVV10": -13.1}, "agreement_on_the_traction's_change": "The methods agree on the sign. They span 0.9 percentage points, or 7% of their mean size.", "relaxed_work_of_separation_J_per_m2": {"with_guests": {"r2SCAN": 4.79, "PBEsol": 5.07, "RPBE": 4.01, "r2SCAN+rVV10": 5.5}, "clean": {"r2SCAN": 5.74, "PBEsol": 6.12, "RPBE": 4.87, "r2SCAN+rVV10": 6.53}}, "peak_traction_GPa": {"with_guests": {"r2SCAN": 34.4, "PBEsol": 36.4, "RPBE": 30.0, "r2SCAN+rVV10": 36.5}, "clean": {"r2SCAN": 39.6, "PBEsol": 42.1, "RPBE": 34.9, "r2SCAN+rVV10": 42.0}}, "cut": {"bonds_broken_in_the_cell": "12 Ru–Ru of 2.64 Å", "outermost_atoms": "4 Ru on both faces", "gap_between_its_atomic_planes_ang": 2.13}, "perfect_crystal_r2SCAN": {"space_group": "P6_3/mmc (194)", "conventional_cell_to_which_the_indices_refer": {"a_ang": 2.704, "c_ang": 4.26, "gamma": 120.0}, "atoms": [{"element": "Ru", "neighbours_ang": "6 Ru at 2.641, 6 Ru at 2.704", "bader_charge_e": 0.0}]}, "guest_in_the_crystal_r2SCAN": {"distance_from_the_cut's_middle_ang": 1.1, "neighbours_ang": "12 Ru at 2.706", "bader_charge_e": 1.54, "expansion_along_the_normal_on_the_coarser_mesh_ang": 0.03, "that_on_the_finer_mesh_estimated_from_its_remaining_stress_ang": 0.08, "starts_on_the_coarser_mesh": [{"start": "one of the search's", "ended": "as the one given"}], "structure": {"cell_ang": [[5.408, 0.0, 0.0], [2.704, 4.684, 0.0], [0.0, 0.0, 17.076]], "atoms_ang": ["Ru -1.352 -0.798 1.134", "Ru -1.352 0.781 3.204", "Ru -1.352 -0.777 5.349", "Ru -1.352 0.781 7.471", "Ru -1.352 -0.777 9.593", "Ru -1.352 0.781 11.737", "Ru -1.352 -0.798 13.807", "Ru 0.015 1.570 1.134", "Ru -0.012 3.129 3.233", "Ru -0.003 1.560 5.349", "Ru -0.002 3.124 7.471", "Ru -0.003 1.560 9.593", "Ru -0.012 3.129 11.709", "Ru 0.015 1.570 13.807", "Ru -0.008 3.127 16.009", "Ru 1.352 -0.781 1.029", "Ru 1.352 0.767 3.233", "Ru 1.352 -0.781 5.335", "Ru 1.352 0.778 7.471", "Ru 1.352 -0.781 9.607", "Ru 1.352 0.767 11.709", "Ru 1.352 -0.781 13.913", "Ru 1.352 0.772 16.009", "Ru 2.690 1.570 1.134", "Ru 2.716 3.129 3.233", "Ru 2.707 1.560 5.349", "Ru 2.706 3.124 7.471", "Ru 2.707 1.560 9.593", "Ru 2.716 3.129 11.709", "Ru 2.690 1.570 13.807", "Ru 2.712 3.127 16.009", "Mg -1.352 0.781 16.009"]}}, "guest_on_a_face_r2SCAN": {"face": "upper", "height_over_the_host's_outermost_atom_ang": 0.61, "neighbours_ang": "4 Ru at 2.772, 2 Ru at 2.785, 2 Ru at 3.054, 1 Ru at 3.145", "bader_charge_e": 1.46, "work_function_eV": {"upper_face": 4.45, "lower_face": 4.99}, "starts_on_the_coarser_mesh": [{"start": "one of the search's", "ended": "as the one given"}], "structure": {"cell_ang": [[5.408, 0.0, 0.0], [2.704, 4.684, 0.0], [0.0, 0.0, 27.4]], "atoms_ang": ["Ru -1.350 -0.789 6.336", "Ru -1.351 0.780 8.389", "Ru -1.352 -0.783 10.514", "Ru -1.352 0.780 12.641", "Ru -1.352 -0.781 14.771", "Ru -1.358 0.776 16.896", "Ru -1.351 -0.758 19.009", "Ru 0.009 1.566 6.334", "Ru -0.002 3.123 8.376", "Ru 0.002 1.562 10.514", "Ru 0.000 3.122 12.641", "Ru 0.000 1.561 14.771", "Ru -0.002 3.122 16.885", "Ru -0.035 1.540 18.984", "Ru -0.015 3.035 21.052", "Ru 1.351 -0.782 6.342", "Ru 1.353 0.777 8.376", "Ru 1.352 -0.782 10.522", "Ru 1.352 0.780 12.641", "Ru 1.352 -0.781 14.771", "Ru 1.351 0.778 16.885", "Ru 1.366 -0.774 19.029", "Ru 1.269 0.810 21.052", "Ru 2.698 1.566 6.336", "Ru 2.707 3.123 8.374", "Ru 2.703 1.561 10.514", "Ru 2.705 3.122 12.641", "Ru 2.705 1.561 14.771", "Ru 2.711 3.125 16.896", "Ru 2.725 1.550 19.009", "Ru 2.750 3.148 21.066", "Mg -1.444 0.727 21.676"]}}, "clean_slab_r2SCAN": {"work_function_eV": 4.99, "largest_move_from_the_crystal's_sites_ang": 0.09}, "rigid_opening_with_guests_r2SCAN": {"columns": ["opening_ang", "energy_J_per_m2", "traction_GPa"], "rows": ["0 | 0.0 | -0.6", "0.25 | 0.41 | 28.0", "0.45 | 1.041 | 33.9", "0.54 | 1.349 | 34.4", "0.65 | 1.724 | 33.9", "0.9 | 2.525 | 30.0", "1.4 | 3.74 | 18.9", "2.2 | 4.706 | 6.96", "apart | 5.174 | –"]}, "rigid_opening_clean_r2SCAN": {"columns": ["opening_ang", "energy_J_per_m2", "traction_GPa"], "rows": ["0 | 0.0 | 0.15", "0.25 | 0.514 | 33.9", "0.45 | 1.261 | 39.5", "0.5 | 1.456 | 39.6", "0.65 | 2.04 | 38.6", "0.9 | 2.95 | 34.0", "1.4 | 4.334 | 21.6", "2.2 | 5.421 | 7.57", "apart | 5.916 | –"]}, "run_times": ["r²SCAN relaxation of the crystal, in VASP (2 atoms): 491 s on 16 vCPUs (AMD EPYC).", "a search of cuts and their faces on the learned potential PET-MAD (8 atoms): 147 s on 16 vCPUs (AMD EPYC).", "r²SCAN relaxation of a slab, in VASP (8 atoms): 353 s on 16 vCPUs (AMD EPYC).", "r²SCAN trial of moments, in VASP (8 atoms): 485 s on 16 vCPUs (AMD EPYC).", "r²SCAN relaxation of a slab, from a shake, in VASP (8 atoms): 817 s on 16 vCPUs (AMD EPYC).", "a search of faces in a wider cell on the learned potential PET-MAD (32 atoms): 318 s on 16 vCPUs (AMD EPYC).", "r²SCAN relaxation of a slab, in VASP, 2 runs (32 atoms): 569 to 5,654 s each on 32 vCPUs (AMD EPYC).", "r²SCAN trial of moments, in VASP (32 atoms): 3,075 s on 32 vCPUs (AMD EPYC).", "r²SCAN relaxation of a slab, from a shake, in VASP (32 atoms): 7,187 s on 32 vCPUs (AMD EPYC).", "a search of a guest's sites on the learned potential PET-MAD (32 atoms): 122 s on 16 vCPUs (AMD EPYC).", "r²SCAN single point of the closed cell, in VASP, 3 runs (32 atoms): 388 to 1,133 s each on 32 vCPUs (AMD EPYC, Intel Xeon).", "r²SCAN single point of a slab, in VASP, 4 runs (32 atoms): 1,122 to 4,899 s each on 32 vCPUs (AMD EPYC, Intel Xeon).", "r²SCAN single point of a partly opened cut, in VASP, 14 runs (32 atoms): 675 to 1,327 s each on 32 vCPUs (AMD EPYC, Intel Xeon).", "PBEsol relaxation of the crystal, in VASP (2 atoms): 73 s on 16 vCPUs (AMD EPYC).", "PBEsol single point of the closed cell, in VASP, 2 runs (32 atoms): 603 to 650 s each on 32 vCPUs (AMD EPYC).", "PBEsol single point of a slab, in VASP, 4 runs (32 atoms): 513 to 1,616 s each on 32 vCPUs (AMD EPYC).", "PBEsol single point of a partly opened cut, in VASP, 2 runs (32 atoms): 635 to 705 s each on 32 vCPUs (AMD EPYC).", "RPBE relaxation of the crystal, in VASP (2 atoms): 80 s on 16 vCPUs (AMD EPYC).", "RPBE single point of the closed cell, in VASP, 2 runs (32 atoms): 591 to 675 s each on 32 vCPUs (AMD EPYC).", "RPBE single point of a slab, in VASP, 4 runs (32 atoms): 513 to 1,857 s each on 32 vCPUs (AMD EPYC).", "RPBE single point of a partly opened cut, in VASP, 2 runs (32 atoms): 788 to 929 s each on 32 vCPUs (AMD EPYC).", "r²SCAN+rVV10 single point of the closed cell, in VASP, 2 runs (32 atoms): 766 to 821 s each on 32 vCPUs (AMD EPYC).", "r²SCAN+rVV10 single point of a slab, in VASP, 4 runs (32 atoms): 769 to 3,739 s each on 32 vCPUs (AMD EPYC).", "r²SCAN+rVV10 single point of a partly opened cut, in VASP, 2 runs (32 atoms): 871 to 1,291 s each on 32 vCPUs (AMD EPYC, Intel Xeon).", "r²SCAN relaxation of the crystal with its guest, in VASP (32 atoms): 1,887 s on 32 vCPUs (AMD EPYC)."]}